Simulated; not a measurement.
{"series": "On bare monoclinic ZrO₂(-111), a reagent hands one Cl to one Zr atom, while the rest of it bonds to an O atom", "what_changes": "the reagent", "about": "These values are gathered from the members' own records, and the series may have further members that aren't given here. A pair of members is compared in the methods that have both. The methods disagree on it if two put it in opposite orders, each by more than any stated margin, and it's otherwise too close to tell if one is within that margin. Signs are counted likewise. A percentage is null where the mean size is within the margin. Agreement between methods doesn't show that they're right.", "quantities": [{"quantity": "the barrier from the lowest earlier minimum on the surface to the saddle, in eV", "methods_and_checks": ["A model of a step in thermal atomic layer etching. Materials and reagents are varied systematically, so this pair needn't be a known or workable etch. A star marks what is bound to the surface. Each gas is the one written molecule, though some would condense or form dimers, as those of Al and Ga do strongly. Plane-wave PAW DFT on slabs in the DFT code, with no zero-point terms. A learned potential proposed the structures, r²SCAN+rVV10 converged them, and any other method is a single point on those. This sort of step hasn't been checked against measurements on surfaces. RPBE has no dispersion term, so can put a state that dispersion binds, as it does a large adsorbed molecule, far too high. The methods' agreement is therefore also counted without it. A search with twice the effort and another seed led DFT to a highest saddle or a product over 0.1 eV lower in 8 of 28 repeated cases (by up to 1.19 eV), and to another sort of outcome in 3. On bare oxides alone, it found a lower one in 4 of 7. Products in which the halogen has also taken the site of one of the surface's O weren't sought, so the series leave out the few that turned up. "], "members": [{"member": "CCl₄", "note": "O* + CCl₄ → O–CCl₃* + Cl*. C goes to a bridging O of the same Zr atom. On its way CCl₃ is held as a cation, with a Bader charge of +0.6. The ligand lands beside the reacting atom. Its barrier is a neighbouring atom's."}, {"member": "COCl₂", "note": "O* + COCl₂ → O–COCl* + Cl*. C goes to a bridging O of the same Zr atom. Its own record lists a doubt.", "r²SCAN+rVV10": 0.18, "HSE06-D3(BJ)": 0.17, "rev-vdW-DF2": 0.18, "RPBE": 0.23, "ωB97M-V": 0.2}, {"member": "NbCl₅", "note": "O* + NbCl₅ → O–NbCl₄* + Cl*. Nb goes to a bridging O of the same Zr atom. The Nb–O bond is already made at the path's start, and its forming may have a barrier.", "r²SCAN+rVV10": 0.39, "HSE06-D3(BJ)": 0.33, "rev-vdW-DF2": 0.38, "RPBE": 0.26, "ωB97M-V": 0.39}, {"member": "PCl₃", "note": "O* + PCl₃ → O–PCl₂* + Cl*. P goes to a bridging O of the same Zr atom. The P–O bond is already made at the path's start, so its saddle is only a later part's, and an earlier one may lie higher. The ligand lands beside the reacting atom. Its own record lists a doubt.", "r²SCAN+rVV10": 0.05, "HSE06-D3(BJ)": 0.09, "rev-vdW-DF2": 0.05, "RPBE": 0.07, "ωB97M-V": 0.05}, {"member": "SOCl₂", "note": "O* + SOCl₂ → O–SOCl* + Cl*. S goes to a bridging O of the same Zr atom. The S–O bond forms before the path's start. DFT relaxed the hovering gas straight into that adduct. The ligand lands beside the reacting atom.", "r²SCAN+rVV10": 0.06, "HSE06-D3(BJ)": 0.08, "rev-vdW-DF2": 0.07, "RPBE": 0.1, "ωB97M-V": 0.1}, {"member": "SO₂Cl₂", "note": "O* + SO₂Cl₂ → O–SO₂Cl* + Cl*. S goes to a bridging O of the same Zr atom. The ligand lands beside the reacting atom. Its own record lists a doubt. It counts from the gas bound at another site.", "r²SCAN+rVV10": 0.35, "HSE06-D3(BJ)": 0.34, "rev-vdW-DF2": 0.32, "RPBE": 0.47, "ωB97M-V": 0.44}], "agreement": {"margin": 0.03, "all methods but RPBE": {"on_each_member's_sign": {"agree": 5, "disagree": 0}, "on_each_pair's_order": {"agree": 8, "disagree": 1, "too_close_to_tell": 1}}, "all methods": {"on_each_member's_sign": {"agree": 5, "disagree": 0}, "on_each_pair's_order": {"agree": 7, "disagree": 1, "too_close_to_tell": 2}}, "HSE06-D3(BJ) against r²SCAN+rVV10": {"on_each_member's_sign": {"agree": 5, "disagree": 0}, "on_each_pair's_order": {"agree": 8, "disagree": 0, "too_close_to_tell": 2}, "mean_difference": -0.004, "mean_absolute_difference_as_percent_of_the_mean_size": 13.6, "mean_absolute_difference_in_changes_between_members_as_percent_of_their_mean_size": 23.7}, "rev-vdW-DF2 against r²SCAN+rVV10": {"on_each_member's_sign": {"agree": 5, "disagree": 0}, "on_each_pair's_order": {"agree": 9, "disagree": 0, "too_close_to_tell": 1}, "mean_difference": -0.006, "mean_absolute_difference_as_percent_of_the_mean_size": 4.9, "mean_absolute_difference_in_changes_between_members_as_percent_of_their_mean_size": 9.3}, "ωB97M-V against r²SCAN+rVV10": {"on_each_member's_sign": {"agree": 5, "disagree": 0}, "on_each_pair's_order": {"agree": 8, "disagree": 1, "too_close_to_tell": 1}, "mean_difference": 0.03, "mean_absolute_difference_as_percent_of_the_mean_size": 14.6, "mean_absolute_difference_in_changes_between_members_as_percent_of_their_mean_size": 22.7}, "RPBE against r²SCAN+rVV10": {"on_each_member's_sign": {"agree": 5, "disagree": 0}, "on_each_pair's_order": {"agree": 7, "disagree": 1, "too_close_to_tell": 2}, "mean_difference": 0.02, "mean_absolute_difference_as_percent_of_the_mean_size": 35.0, "mean_absolute_difference_in_changes_between_members_as_percent_of_their_mean_size": 54.6}}}, {"quantity": "the largest rise on the whole way from the reactants to the products, any desorption included, in eV", "methods_and_checks": ["A model of a step in thermal atomic layer etching. Materials and reagents are varied systematically, so this pair needn't be a known or workable etch. A star marks what is bound to the surface. Each gas is the one written molecule, though some would condense or form dimers, as those of Al and Ga do strongly. Plane-wave PAW DFT on slabs in the DFT code, with no zero-point terms. A learned potential proposed the structures, r²SCAN+rVV10 converged them, and any other method is a single point on those. This sort of step hasn't been checked against measurements on surfaces. RPBE has no dispersion term, so can put a state that dispersion binds, as it does a large adsorbed molecule, far too high. The methods' agreement is therefore also counted without it. A search with twice the effort and another seed led DFT to a highest saddle or a product over 0.1 eV lower in 8 of 28 repeated cases (by up to 1.19 eV), and to another sort of outcome in 3. On bare oxides alone, it found a lower one in 4 of 7. Products in which the halogen has also taken the site of one of the surface's O weren't sought, so the series leave out the few that turned up. "], "members": [{"member": "CCl₄", "note": "O* + CCl₄ → O–CCl₃* + Cl*. C goes to a bridging O of the same Zr atom. On its way CCl₃ is held as a cation, with a Bader charge of +0.6. The ligand lands beside the reacting atom. Its barrier is a neighbouring atom's."}, {"member": "COCl₂", "note": "O* + COCl₂ → O–COCl* + Cl*. C goes to a bridging O of the same Zr atom. Its own record lists a doubt.", "r²SCAN+rVV10": 0.18, "HSE06-D3(BJ)": 0.17, "rev-vdW-DF2": 0.18, "RPBE": 0.43, "ωB97M-V": 0.2}, {"member": "NbCl₅", "note": "O* + NbCl₅ → O–NbCl₄* + Cl*. Nb goes to a bridging O of the same Zr atom. The Nb–O bond is already made at the path's start, and its forming may have a barrier.", "r²SCAN+rVV10": 0.39, "HSE06-D3(BJ)": 0.33, "rev-vdW-DF2": 0.38, "RPBE": 0.26, "ωB97M-V": 0.39}, {"member": "PCl₃", "note": "O* + PCl₃ → O–PCl₂* + Cl*. P goes to a bridging O of the same Zr atom. The P–O bond is already made at the path's start, so its saddle is only a later part's, and an earlier one may lie higher. The ligand lands beside the reacting atom. Its own record lists a doubt.", "r²SCAN+rVV10": 0.05, "HSE06-D3(BJ)": 0.09, "rev-vdW-DF2": 0.05, "RPBE": 0.42, "ωB97M-V": 0.05}, {"member": "SOCl₂", "note": "O* + SOCl₂ → O–SOCl* + Cl*. S goes to a bridging O of the same Zr atom. The S–O bond forms before the path's start. DFT relaxed the hovering gas straight into that adduct. The ligand lands beside the reacting atom.", "r²SCAN+rVV10": 0.06, "HSE06-D3(BJ)": 0.08, "rev-vdW-DF2": 0.07, "RPBE": 0.28, "ωB97M-V": 0.1}, {"member": "SO₂Cl₂", "note": "O* + SO₂Cl₂ → O–SO₂Cl* + Cl*. S goes to a bridging O of the same Zr atom. The ligand lands beside the reacting atom. Its own record lists a doubt. It counts from the gas bound at another site.", "r²SCAN+rVV10": 0.35, "HSE06-D3(BJ)": 0.34, "rev-vdW-DF2": 0.32, "RPBE": 0.74, "ωB97M-V": 0.44}], "agreement": {"margin": 0.03, "all methods but RPBE": {"on_each_member's_sign": {"agree": 5, "disagree": 0}, "on_each_pair's_order": {"agree": 8, "disagree": 1, "too_close_to_tell": 1}}, "all methods": {"on_each_member's_sign": {"agree": 5, "disagree": 0}, "on_each_pair's_order": {"agree": 4, "disagree": 4, "too_close_to_tell": 2}}, "HSE06-D3(BJ) against r²SCAN+rVV10": {"on_each_member's_sign": {"agree": 5, "disagree": 0}, "on_each_pair's_order": {"agree": 8, "disagree": 0, "too_close_to_tell": 2}, "mean_difference": -0.004, "mean_absolute_difference_as_percent_of_the_mean_size": 13.6, "mean_absolute_difference_in_changes_between_members_as_percent_of_their_mean_size": 23.7}, "rev-vdW-DF2 against r²SCAN+rVV10": {"on_each_member's_sign": {"agree": 5, "disagree": 0}, "on_each_pair's_order": {"agree": 9, "disagree": 0, "too_close_to_tell": 1}, "mean_difference": -0.006, "mean_absolute_difference_as_percent_of_the_mean_size": 4.9, "mean_absolute_difference_in_changes_between_members_as_percent_of_their_mean_size": 9.3}, "ωB97M-V against r²SCAN+rVV10": {"on_each_member's_sign": {"agree": 5, "disagree": 0}, "on_each_pair's_order": {"agree": 8, "disagree": 1, "too_close_to_tell": 1}, "mean_difference": 0.03, "mean_absolute_difference_as_percent_of_the_mean_size": 14.6, "mean_absolute_difference_in_changes_between_members_as_percent_of_their_mean_size": 22.7}, "RPBE against r²SCAN+rVV10": {"on_each_member's_sign": {"agree": 5, "disagree": 0}, "on_each_pair's_order": {"agree": 4, "disagree": 3, "too_close_to_tell": 3}, "mean_difference": 0.22, "mean_absolute_difference_as_percent_of_the_mean_size": 132.0, "mean_absolute_difference_in_changes_between_members_as_percent_of_their_mean_size": 122.7}}}, {"quantity": "the saddle's energy from the gas, in eV", "methods_and_checks": ["A model of a step in thermal atomic layer etching. Materials and reagents are varied systematically, so this pair needn't be a known or workable etch. A star marks what is bound to the surface. Each gas is the one written molecule, though some would condense or form dimers, as those of Al and Ga do strongly. Plane-wave PAW DFT on slabs in the DFT code, with no zero-point terms. A learned potential proposed the structures, r²SCAN+rVV10 converged them, and any other method is a single point on those. This sort of step hasn't been checked against measurements on surfaces. RPBE has no dispersion term, so can put a state that dispersion binds, as it does a large adsorbed molecule, far too high. The methods' agreement is therefore also counted without it. A search with twice the effort and another seed led DFT to a highest saddle or a product over 0.1 eV lower in 8 of 28 repeated cases (by up to 1.19 eV), and to another sort of outcome in 3. On bare oxides alone, it found a lower one in 4 of 7. Products in which the halogen has also taken the site of one of the surface's O weren't sought, so the series leave out the few that turned up. "], "members": [{"member": "CCl₄", "note": "O* + CCl₄ → O–CCl₃* + Cl*. C goes to a bridging O of the same Zr atom. On its way CCl₃ is held as a cation, with a Bader charge of +0.6. The ligand lands beside the reacting atom. Its barrier is a neighbouring atom's."}, {"member": "COCl₂", "note": "O* + COCl₂ → O–COCl* + Cl*. C goes to a bridging O of the same Zr atom. Its own record lists a doubt.", "r²SCAN+rVV10": -0.7, "HSE06-D3(BJ)": -0.69, "rev-vdW-DF2": -0.52, "RPBE": 0.43, "ωB97M-V": -0.71}, {"member": "NbCl₅", "note": "O* + NbCl₅ → O–NbCl₄* + Cl*. Nb goes to a bridging O of the same Zr atom. The Nb–O bond is already made at the path's start, and its forming may have a barrier.", "r²SCAN+rVV10": -2.97, "HSE06-D3(BJ)": -3.38, "rev-vdW-DF2": -2.49, "RPBE": -0.83, "ωB97M-V": -3.25}, {"member": "PCl₃", "note": "O* + PCl₃ → O–PCl₂* + Cl*. P goes to a bridging O of the same Zr atom. The P–O bond is already made at the path's start, so its saddle is only a later part's, and an earlier one may lie higher. The ligand lands beside the reacting atom. Its own record lists a doubt.", "r²SCAN+rVV10": -1.0, "HSE06-D3(BJ)": -1.15, "rev-vdW-DF2": -0.81, "RPBE": 0.42, "ωB97M-V": -1.0}, {"member": "SOCl₂", "note": "O* + SOCl₂ → O–SOCl* + Cl*. S goes to a bridging O of the same Zr atom. The S–O bond forms before the path's start. DFT relaxed the hovering gas straight into that adduct. The ligand lands beside the reacting atom.", "r²SCAN+rVV10": -1.17, "HSE06-D3(BJ)": -1.23, "rev-vdW-DF2": -0.91, "RPBE": 0.28, "ωB97M-V": -1.1}, {"member": "SO₂Cl₂", "note": "O* + SO₂Cl₂ → O–SO₂Cl* + Cl*. S goes to a bridging O of the same Zr atom. The ligand lands beside the reacting atom. Its own record lists a doubt.", "r²SCAN+rVV10": -0.6, "HSE06-D3(BJ)": -0.66, "rev-vdW-DF2": -0.42, "RPBE": 0.74, "ωB97M-V": -0.62}], "agreement": {"margin": 0.03, "all methods but RPBE": {"on_each_member's_sign": {"agree": 5, "disagree": 0}, "on_each_pair's_order": {"agree": 9, "disagree": 0, "too_close_to_tell": 1}}, "all methods": {"on_each_member's_sign": {"agree": 1, "disagree": 4}, "on_each_pair's_order": {"agree": 8, "disagree": 0, "too_close_to_tell": 2}}, "HSE06-D3(BJ) against r²SCAN+rVV10": {"on_each_member's_sign": {"agree": 5, "disagree": 0}, "on_each_pair's_order": {"agree": 9, "disagree": 0, "too_close_to_tell": 1}, "mean_difference": -0.134, "mean_absolute_difference_as_percent_of_the_mean_size": 10.7, "mean_absolute_difference_in_changes_between_members_as_percent_of_their_mean_size": 17.9}, "rev-vdW-DF2 against r²SCAN+rVV10": {"on_each_member's_sign": {"agree": 5, "disagree": 0}, "on_each_pair's_order": {"agree": 10, "disagree": 0}, "mean_difference": 0.258, "mean_absolute_difference_as_percent_of_the_mean_size": 20.0, "mean_absolute_difference_in_changes_between_members_as_percent_of_their_mean_size": 13.1}, "ωB97M-V against r²SCAN+rVV10": {"on_each_member's_sign": {"agree": 5, "disagree": 0}, "on_each_pair's_order": {"agree": 10, "disagree": 0}, "mean_difference": -0.048, "mean_absolute_difference_as_percent_of_the_mean_size": 5.9, "mean_absolute_difference_in_changes_between_members_as_percent_of_their_mean_size": 13.8}, "RPBE against r²SCAN+rVV10": {"on_each_member's_sign": {"agree": 1, "disagree": 4}, "on_each_pair's_order": {"agree": 9, "disagree": 0, "too_close_to_tell": 1}, "mean_difference": 1.5, "mean_absolute_difference_as_percent_of_the_mean_size": 116.1, "mean_absolute_difference_in_changes_between_members_as_percent_of_their_mean_size": 40.9}}}, {"quantity": "the adsorption energy, in eV", "methods_and_checks": ["A model of a step in thermal atomic layer etching. Materials and reagents are varied systematically, so this pair needn't be a known or workable etch. A star marks what is bound to the surface. Each gas is the one written molecule, though some would condense or form dimers, as those of Al and Ga do strongly. Plane-wave PAW DFT on slabs in the DFT code, with no zero-point terms. A learned potential proposed the structures, r²SCAN+rVV10 converged them, and any other method is a single point on those. This sort of step hasn't been checked against measurements on surfaces. RPBE has no dispersion term, so can put a state that dispersion binds, as it does a large adsorbed molecule, far too high. The methods' agreement is therefore also counted without it. A search with twice the effort and another seed led DFT to a highest saddle or a product over 0.1 eV lower in 8 of 28 repeated cases (by up to 1.19 eV), and to another sort of outcome in 3. On bare oxides alone, it found a lower one in 4 of 7. Products in which the halogen has also taken the site of one of the surface's O weren't sought, so the series leave out the few that turned up. "], "members": [{"member": "CCl₄", "note": "O* + CCl₄ → O–CCl₃* + Cl*. The ligand lands beside the reacting atom. Its own record lists a doubt.", "r²SCAN+rVV10": -0.81, "HSE06-D3(BJ)": -0.88, "rev-vdW-DF2": -0.65, "RPBE": 0.35}, {"member": "COCl₂", "note": "O* + COCl₂ → O–COCl* + Cl*. Its own record lists a doubt. ", "r²SCAN+rVV10": -0.88, "HSE06-D3(BJ)": -0.86, "rev-vdW-DF2": -0.7, "RPBE": 0.19, "ωB97M-V": -0.91}, {"member": "NbCl₅", "note": "O* + NbCl₅ → O–NbCl₄* + Cl*. The gas is bound as an adduct, by its Nb to the surface's O.", "r²SCAN+rVV10": -3.36, "HSE06-D3(BJ)": -3.7, "rev-vdW-DF2": -2.87, "RPBE": -1.09, "ωB97M-V": -3.63}, {"member": "PCl₃", "note": "O* + PCl₃ → O–PCl₂* + Cl*. The gas is bound as an adduct, by its P to the surface's O. The ligand lands beside the reacting atom. Its own record lists a doubt.", "r²SCAN+rVV10": -1.05, "HSE06-D3(BJ)": -1.24, "rev-vdW-DF2": -0.86, "RPBE": 0.35, "ωB97M-V": -1.06}, {"member": "SOCl₂", "note": "O* + SOCl₂ → O–SOCl* + Cl*. The gas is bound as an adduct, by its S to the surface's O. The ligand lands beside the reacting atom.", "r²SCAN+rVV10": -1.23, "HSE06-D3(BJ)": -1.31, "rev-vdW-DF2": -0.98, "RPBE": 0.18, "ωB97M-V": -1.2}, {"member": "SO₂Cl₂", "note": "O* + SO₂Cl₂ → O–SO₂Cl* + Cl*. The gas is bound as an adduct, by its S to the surface's O. The ligand lands beside the reacting atom. Its own record lists a doubt.", "r²SCAN+rVV10": -0.99, "HSE06-D3(BJ)": -1.18, "rev-vdW-DF2": -0.72, "RPBE": 0.58, "ωB97M-V": -1.0}], "agreement": {"margin": 0.03, "all methods but RPBE": {"on_each_member's_sign": {"agree": 6, "disagree": 0}, "on_each_pair's_order": {"agree": 13, "disagree": 0, "too_close_to_tell": 2}}, "all methods": {"on_each_member's_sign": {"agree": 1, "disagree": 5}, "on_each_pair's_order": {"agree": 9, "disagree": 3, "too_close_to_tell": 3}}, "HSE06-D3(BJ) against r²SCAN+rVV10": {"on_each_member's_sign": {"agree": 6, "disagree": 0}, "on_each_pair's_order": {"agree": 14, "disagree": 0, "too_close_to_tell": 1}, "mean_difference": -0.142, "mean_absolute_difference_as_percent_of_the_mean_size": 10.7, "mean_absolute_difference_in_changes_between_members_as_percent_of_their_mean_size": 16.4}, "rev-vdW-DF2 against r²SCAN+rVV10": {"on_each_member's_sign": {"agree": 6, "disagree": 0}, "on_each_pair's_order": {"agree": 14, "disagree": 0, "too_close_to_tell": 1}, "mean_difference": 0.257, "mean_absolute_difference_as_percent_of_the_mean_size": 18.5, "mean_absolute_difference_in_changes_between_members_as_percent_of_their_mean_size": 14.3}, "ωB97M-V against r²SCAN+rVV10": {"on_each_member's_sign": {"agree": 5, "disagree": 0}, "on_each_pair's_order": {"agree": 10, "disagree": 0}, "mean_difference": -0.058, "mean_absolute_difference_as_percent_of_the_mean_size": 4.7, "mean_absolute_difference_in_changes_between_members_as_percent_of_their_mean_size": 11.9}, "RPBE against r²SCAN+rVV10": {"on_each_member's_sign": {"agree": 1, "disagree": 5}, "on_each_pair's_order": {"agree": 10, "disagree": 3, "too_close_to_tell": 2}, "mean_difference": 1.48, "mean_absolute_difference_as_percent_of_the_mean_size": 106.7, "mean_absolute_difference_in_changes_between_members_as_percent_of_their_mean_size": 52.2}}}, {"quantity": "the reaction energy, in eV", "methods_and_checks": ["A model of a step in thermal atomic layer etching. Materials and reagents are varied systematically, so this pair needn't be a known or workable etch. A star marks what is bound to the surface. Each gas is the one written molecule, though some would condense or form dimers, as those of Al and Ga do strongly. Plane-wave PAW DFT on slabs in the DFT code, with no zero-point terms. A learned potential proposed the structures, r²SCAN+rVV10 converged them, and any other method is a single point on those. This sort of step hasn't been checked against measurements on surfaces. RPBE has no dispersion term, so can put a state that dispersion binds, as it does a large adsorbed molecule, far too high. The methods' agreement is therefore also counted without it. A search with twice the effort and another seed led DFT to a highest saddle or a product over 0.1 eV lower in 8 of 28 repeated cases (by up to 1.19 eV), and to another sort of outcome in 3. On bare oxides alone, it found a lower one in 4 of 7. Products in which the halogen has also taken the site of one of the surface's O weren't sought, so the series leave out the few that turned up. "], "members": [{"member": "CCl₄", "note": "O* + CCl₄ → O–CCl₃* + Cl*. It's to the lowest product that was found, and not the path's own. In that product the ligand is mainly on another metal atom than the reacting one. Its own record lists a doubt.", "r²SCAN+rVV10": -3.32, "HSE06-D3(BJ)": -3.38, "rev-vdW-DF2": -2.86, "RPBE": -1.36}, {"member": "COCl₂", "note": "O* + COCl₂ → O–COCl* + Cl*. Its own record lists a doubt.", "r²SCAN+rVV10": -2.94, "HSE06-D3(BJ)": -3.07, "rev-vdW-DF2": -2.51, "RPBE": -1.42, "ωB97M-V": -3.07}, {"member": "NbCl₅", "note": "O* + NbCl₅ → O–NbCl₄* + Cl*. It's to the lowest product that was found, and not the path's own. In that product the ligand is mainly on another metal atom than the reacting one.", "r²SCAN+rVV10": -3.9, "HSE06-D3(BJ)": -4.3, "rev-vdW-DF2": -3.3, "RPBE": -1.18, "ωB97M-V": -4.29}, {"member": "PCl₃", "note": "O* + PCl₃ → O–PCl₂* + Cl*. It's to the lowest product that was found, and not the path's own. In that product the ligand is mainly on another metal atom than the reacting one. Its own record lists a doubt. r²SCAN+rVV10 chose that product, and in RPBE the path's own is lower.", "r²SCAN+rVV10": -3.02, "HSE06-D3(BJ)": -3.17, "rev-vdW-DF2": -2.58, "RPBE": -1.06, "ωB97M-V": -3.21}, {"member": "SOCl₂", "note": "O* + SOCl₂ → O–SOCl* + Cl*. The ligand lands beside the reacting atom.", "r²SCAN+rVV10": -3.24, "HSE06-D3(BJ)": -3.36, "rev-vdW-DF2": -2.71, "RPBE": -1.22, "ωB97M-V": -3.5}, {"member": "SO₂Cl₂", "note": "O* + SO₂Cl₂ → O–SO₂Cl* + Cl*. It's to the lowest product that was found, and not the path's own. Its own record lists a doubt.", "r²SCAN+rVV10": -3.46, "HSE06-D3(BJ)": -3.63, "rev-vdW-DF2": -2.89, "RPBE": -1.44, "ωB97M-V": -3.71}], "agreement": {"margin": 0.03, "all methods but RPBE": {"on_each_member's_sign": {"agree": 6, "disagree": 0}, "on_each_pair's_order": {"agree": 13, "disagree": 0, "too_close_to_tell": 2}}, "all methods": {"on_each_member's_sign": {"agree": 6, "disagree": 0}, "on_each_pair's_order": {"agree": 5, "disagree": 7, "too_close_to_tell": 3}}, "HSE06-D3(BJ) against r²SCAN+rVV10": {"on_each_member's_sign": {"agree": 6, "disagree": 0}, "on_each_pair's_order": {"agree": 14, "disagree": 0, "too_close_to_tell": 1}, "mean_difference": -0.172, "mean_absolute_difference_as_percent_of_the_mean_size": 5.2, "mean_absolute_difference_in_changes_between_members_as_percent_of_their_mean_size": 30.2}, "rev-vdW-DF2 against r²SCAN+rVV10": {"on_each_member's_sign": {"agree": 6, "disagree": 0}, "on_each_pair's_order": {"agree": 14, "disagree": 0, "too_close_to_tell": 1}, "mean_difference": 0.505, "mean_absolute_difference_as_percent_of_the_mean_size": 15.2, "mean_absolute_difference_in_changes_between_members_as_percent_of_their_mean_size": 21.1}, "ωB97M-V against r²SCAN+rVV10": {"on_each_member's_sign": {"agree": 5, "disagree": 0}, "on_each_pair's_order": {"agree": 10, "disagree": 0}, "mean_difference": -0.244, "mean_absolute_difference_as_percent_of_the_mean_size": 7.4, "mean_absolute_difference_in_changes_between_members_as_percent_of_their_mean_size": 25.0}, "RPBE against r²SCAN+rVV10": {"on_each_member's_sign": {"agree": 6, "disagree": 0}, "on_each_pair's_order": {"agree": 7, "disagree": 7, "too_close_to_tell": 1}, "mean_difference": 2.03, "mean_absolute_difference_as_percent_of_the_mean_size": 61.4, "mean_absolute_difference_in_changes_between_members_as_percent_of_their_mean_size": 100.6}}}]}